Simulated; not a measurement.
{"material": "P3₁21 GaPO₄(0001) on P6₃/mmc WS₂(0001)", "family": "junctions of semiconductors and insulators", "design": {"substrate": "WS2", "film": "GaPO4", "fit": 1}, "method": "One abrupt interface between two stoichiometric slabs in vacuum, at 0 K, with the film strained to the substrate. Each crystal was relaxed beforehand in r²SCAN+rVV10 in VASP. The learned potential PET-MAD ranked its faces and endings, and with D3 chose the arrangement, and but for a ferromagnet set the film's thinning and inner displacements and each slab's far face, which DFT holds as they are. r²SCAN+rVV10 in our DFT code (PAW, 480 eV, dipole correction) relaxed up to 6 Å on each side of the interface, and the same atoms of each slab alone, for up to three pairs of endings. The values are those of the pair with the highest work of separation less what its two cuts cost in the potential. Band edges are those of the unstrained bulk crystals in HSE06, plus any spin–orbit shift from r²SCAN in VASP, lined up by the atoms' potentials in each slab's middle, and followed to the interface along any field there.", "check_against_measurements": {"summary": "The valence offsets were compared with published measurements on 103 pairs, whatever face was measured, and the conduction offsets on 40, many of them derived from measured gaps. They were 0.91 and 0.93 eV off (root mean square). Half of the valence offsets were within 0.38 eV, but 19 missed by over 1 eV, and the worst by 3.9 eV. Sorted afterwards, those with a face that is said to be made neutral by a partly filled plane, or with a warning of a field, did no better than predicting no change, and those with a gap of over 6 eV were about 1.2 eV off. The work and the dipole are unchecked. About a fifth of the library was added after this comparison: most of its magnets, ordered alloys and semimetals, every crystal of over 24 atoms, and those with Pr, Nd or a noble gas.", "properties": {"valence offset": {"bar": "missed, with a mean error in a change of 0.92 eV, against a bar of 0.35 and 1.76 for predicting no change", "least_change_taken_as_resolved": "0.95 eV"}, "conduction offset": {"bar": "missed, with a mean error in a change of 0.70 eV, against a bar of 0.35 and 1.42 for predicting no change", "least_change_taken_as_resolved": "0.95 eV"}}}, "warnings": ["Nothing tests whether the two crystals would react, or whether this interface could be grown. Other faces, endings or oxygen contents can give very different values."], "caution": "Some of these results are doubtful; see the notes after them.", "substrate": {"formula": "WS2", "space_group": "P6_3/mmc", "lattice_lengths_A": [3.167, 3.167, 12.419], "face": "(0001)", "cells_in_the_ending": 1, "outer_planes_before_relaxing": "S, W at 1.6 Å", "hse06_gap_eV": 1.5, "spin_orbit_coupling_included": true, "bare_ionisation_energy_eV": 5.45, "bare_electron_affinity_eV": 3.95}, "film": {"formula": "GaPO4", "space_group": "P3_121", "lattice_lengths_A": [4.842, 4.842, 11.032], "face": "(0001)", "cells_in_the_ending": 2, "outer_planes_before_relaxing": "Ga, O₂ at 0.6 Å, O₂ at 1.4 Å, P₂ at 1.8 Å", "hse06_gap_eV": 6.71, "spin_orbit_coupling_included": true, "bare_ionisation_energy_eV": 9.38, "bare_electron_affinity_eV": 2.67}, "fit": "4 cells of GaPO₄(0001) on 9 of WS₂(0001), with [1-210] along [11-20], in 78.2 Å² and 252 atoms; the film is strained by −1.9% and −1.9% in the plane and +1.6% along its normal", "values": {"valence_offset_eV": -2.75, "conduction_offset_eV": 2.46, "work_of_separation_J_per_m2": 0.02, "shortest_distance_across_A": 2.57, "interface_dipole_eV": 1.18, "alignment": "straddling (type I), with the lower conduction edge in WS₂ and the higher valence edge in WS₂"}, "standard_errors": {}, "definitions": {"valence_offset_eV": "The film's valence edge less the substrate's.", "conduction_offset_eV": "The film's conduction edge less the substrate's.", "work_of_separation_J_per_m2": "The energy to part the interface into two relaxed slabs, with the film still strained.", "shortest_distance_across_A": "The shortest distance between an atom of the substrate and one of the film.", "interface_dipole_eV": "How far joining raises the film's levels against the substrate's, from where a common vacuum level puts them."}, "search": ["the learned potential PET-MAD, with D3's dispersion, relaxed 32 placings, and has a work of separation of 0.20 J/m² for this one", "WS₂ ends, before relaxing and in one cell of its face, in S, W at 1.6 Å", "GaPO₄(0001) is made neutral by a partly filled outer plane, and ends, before relaxing and in 2 cells of its face, in Ga, O₂ at 0.6 Å, O₂ at 1.4 Å, P₂ at 1.8 Å"], "other_endings": [], "bonding": "shortest distance across 2.57 Å (Ga–S, the film's atom first); contacts within 1.17 times their covalent radii and 0.7 Å of both atoms' shortest: Ga–S 2.6 per nm² at 2.57–2.60 Å", "structure": {"cell_A": [[9.502, 0.0, 0.0], [-4.751, 8.229, 0.0], [0.0, 0.0, 60.48]], "symbols": "S W S S W S S W S S W S S W S S W S S W S S W S S W S S W S S W S S W S S W S S W S S W S S W S S W S S W S S W S S W S S W S S W S S W S S W S S W S S W S S W S S W S S W S S W S S W S S W S S W S S W S S W S S W S Ga O O O O P P O O O O Ga Ga O O O O P P O O O O Ga Ga O O O O P P O O O O Ga Ga O O O O P P O O O O Ga Ga O O O O P P O O O O Ga Ga O O O O P P O O O O Ga Ga O O O O P P O O O O Ga Ga O O O O P P O O O O Ga Ga O O O O P P O O O O Ga Ga O O O O P P O O O O Ga Ga O O O O P P O O O O Ga Ga O O O O P P O O O O Ga", "substrate_atoms": 108, "positions_from_the_learned_potential_A": [[1.58, 0.91, 7.69], [-0.0, 1.83, 9.26], [1.58, 0.91, 10.82], [-0.0, 1.83, 13.87], [1.58, 0.91, 15.43], [-0.0, 1.83, 16.99], [1.58, 0.91, 20.08], [-0.0, 1.83, 21.64], [1.58, 0.91, 23.2], [-1.58, 2.74, 26.22], [0.01, 1.84, 27.78], [-1.58, 2.75, 29.34], [0.0, 3.66, 7.69], [-1.58, 4.57, 9.26], [0.0, 3.66, 10.82], [-1.58, 4.57, 13.87], [-0.0, 3.66, 15.43], [-1.58, 4.57, 16.99], [-0.0, 3.66, 20.08], [-1.58, 4.57, 21.64], [-0.0, 3.66, 23.2], [-3.15, 5.51, 26.23], [-1.58, 4.57, 27.78], [6.32, 5.44, 29.36], [-1.58, 6.4, 7.69], [-3.17, 7.31, 9.26], [-1.58, 6.4, 10.82], [-3.17, 7.31, 13.87], [-1.58, 6.4, 15.43], [-3.17, 7.31, 16.99], [-1.58, 6.4, 20.08], [-3.17, 7.31, 21.64], [-1.58, 6.4, 23.2], [-4.72, 8.21, 26.25], [-3.15, 7.29, 27.84], [4.7, 8.22, 29.33], [4.75, 0.91, 7.69], [3.17, 1.83, 9.26], [4.75, 0.91, 10.82], [3.17, 1.83, 13.87], [4.75, 0.91, 15.43], [3.17, 1.83, 16.99], [4.75, 0.91, 20.08], [3.17, 1.83, 21.64], [4.75, 0.91, 23.2], [1.59, 2.71, 26.19], [3.17, 1.84, 27.79], [1.59, 2.79, 29.31], [3.17, 3.66, 7.69], [1.58, 4.57, 9.26], [3.17, 3.66, 10.82], [1.58, 4.57, 13.87], [3.17, 3.66, 15.43], [1.58, 4.57, 16.99], [3.17, 3.66, 20.08], [1.58, 4.57, 21.64], [3.17, 3.66, 23.2], [-0.02, 5.5, 26.2], [1.59, 4.56, 27.72], [0.04, 5.45, 29.32], [1.58, 6.4, 7.69], [-0.0, 7.31, 9.26], [1.58, 6.4, 10.82], [-0.0, 7.31, 13.87], [1.58, 6.4, 15.43], [-0.0, 7.31, 16.99], [1.58, 6.4, 20.08], [-0.0, 7.31, 21.64], [1.58, 6.4, 23.2], [-1.59, 8.21, 26.26], [0.01, 7.3, 27.8], [3.21, 0.02, 29.4], [7.92, 0.91, 7.69], [6.33, 1.83, 9.26], [7.92, 0.91, 10.82], [6.33, 1.83, 13.87], [7.92, 0.91, 15.43], [6.33, 1.83, 16.99], [7.92, 0.91, 20.08], [6.33, 1.83, 21.64], [7.92, 0.91, 23.2], [4.75, 2.73, 26.21], [6.34, 1.83, 27.77], [4.75, 2.77, 29.32], [6.34, 3.66, 7.69], [4.75, 4.57, 9.26], [6.33, 3.66, 10.82], [4.75, 4.57, 13.87], [6.33, 3.66, 15.43], [4.75, 4.57, 16.99], [6.33, 3.66, 20.08], [4.75, 4.57, 21.64], [6.33, 3.66, 23.2], [3.18, 5.48, 26.17], [4.75, 4.57, 27.75], [3.14, 5.44, 29.28], [4.75, 6.4, 7.69], [3.17, 7.31, 9.26], [4.75, 6.4, 10.82], [3.17, 7.31, 13.87], [4.75, 6.4, 15.43], [3.17, 7.31, 16.99], [4.75, 6.4, 20.08], [3.17, 7.31, 21.64], [4.75, 6.4, 23.2], [1.57, 8.22, 26.22], [3.15, 7.29, 27.76], [1.6, 8.22, 29.33], [1.85, 3.22, 52.35], [3.08, 1.75, 52.79], [5.98, 4.83, 52.74], [3.37, 3.5, 51.26], [-4.14, 7.2, 51.99], [3.78, 2.02, 51.43], [6.0, 5.96, 51.54], [0.61, 1.96, 51.31], [-2.03, 6.15, 51.1], [3.23, 1.13, 50.31], [5.37, 5.18, 50.34], [1.5, 1.16, 49.65], [-1.09, 5.4, 49.75], [-4.1, 7.96, 49.01], [-1.71, 3.89, 48.92], [1.31, 2.29, 48.22], [-1.08, 6.43, 48.19], [2.16, 3.5, 47.77], [-0.21, 7.61, 47.77], [3.58, 0.52, 47.36], [5.96, 4.63, 47.36], [3.1, 3.21, 46.59], [-4.02, 7.32, 46.59], [3.69, 1.63, 45.91], [6.06, 5.74, 45.91], [0.63, 1.78, 45.28], [-1.75, 5.9, 45.28], [2.82, 1.12, 44.38], [5.2, 5.23, 44.38], [1.34, 1.24, 44.03], [-1.04, 5.36, 44.03], [-3.92, 8.08, 43.63], [-1.55, 3.97, 43.63], [1.11, 2.2, 42.86], [-1.26, 6.32, 42.86], [2.19, 3.5, 42.18], [-0.19, 7.61, 42.18], [3.58, 0.77, 41.54], [5.96, 4.88, 41.54], [3.06, 3.0, 40.65], [-4.07, 7.12, 40.65], [3.7, 1.66, 40.3], [6.07, 5.77, 40.3], [0.4, 1.91, 39.9], [-1.97, 6.03, 39.9], [2.98, 0.99, 39.12], [5.35, 5.1, 39.12], [1.32, 1.27, 38.44], [-1.06, 5.38, 38.44], [-4.14, 7.96, 37.81], [-1.77, 3.84, 37.81], [1.31, 2.27, 36.92], [-1.07, 6.39, 36.92], [2.2, 3.47, 36.55], [-0.16, 7.56, 36.54], [3.68, 0.48, 36.03], [6.0, 4.58, 36.08], [3.16, 3.17, 35.38], [-3.93, 7.23, 35.45], [4.01, 1.72, 34.74], [6.09, 5.7, 34.61], [0.91, 1.84, 34.21], [-1.66, 5.87, 34.17], [3.01, 1.08, 33.02], [5.22, 5.1, 33.13], [1.42, 1.07, 32.99], [-1.02, 5.19, 32.92], [-3.74, 7.82, 32.98], [-1.46, 3.83, 32.56], [0.74, 1.55, 31.7], [-1.38, 6.23, 31.74], [-0.89, 7.94, 31.87], [6.61, 3.22, 52.35], [7.83, 1.75, 52.79], [1.22, 4.83, 52.74], [-1.39, 3.5, 51.26], [0.61, 7.2, 51.99], [-0.97, 2.02, 51.43], [1.25, 5.96, 51.54], [5.36, 1.96, 51.31], [2.72, 6.15, 51.1], [7.98, 1.13, 50.31], [0.62, 5.18, 50.34], [6.25, 1.16, 49.65], [3.66, 5.4, 49.75], [0.65, 7.96, 49.01], [3.05, 3.89, 48.92], [6.06, 2.29, 48.22], [3.67, 6.43, 48.19], [6.91, 3.5, 47.77], [4.54, 7.61, 47.77], [8.34, 0.52, 47.36], [1.21, 4.63, 47.36], [-1.65, 3.21, 46.59], [0.73, 7.32, 46.59], [8.44, 1.63, 45.91], [1.31, 5.74, 45.91], [5.38, 1.78, 45.28], [3.0, 5.9, 45.28], [7.58, 1.12, 44.38], [0.45, 5.23, 44.38], [6.09, 1.24, 44.03], [3.71, 5.36, 44.03], [0.83, 8.08, 43.63], [3.2, 3.97, 43.63], [5.86, 2.2, 42.86], [3.49, 6.32, 42.86], [6.94, 3.5, 42.18], [4.56, 7.61, 42.18], [8.33, 0.77, 41.54], [1.21, 4.88, 41.54], [-1.69, 3.0, 40.65], [0.68, 7.12, 40.65], [8.45, 1.66, 40.3], [1.32, 5.77, 40.3], [5.16, 1.91, 39.9], [2.78, 6.03, 39.9], [7.73, 0.99, 39.12], [0.6, 5.1, 39.12], [6.07, 1.27, 38.44], [3.69, 5.38, 38.44], [0.61, 7.96, 37.81], [2.98, 3.84, 37.81], [6.06, 2.27, 36.92], [3.68, 6.39, 36.92], [6.94, 3.48, 36.55], [4.58, 7.57, 36.55], [8.43, 0.48, 36.05], [1.28, 4.59, 36.07], [-1.59, 3.17, 35.4], [0.81, 7.27, 35.4], [-0.89, 1.69, 34.7], [1.42, 5.73, 34.63], [5.66, 1.89, 34.02], [3.11, 5.93, 34.05], [7.77, 0.9, 33.12], [0.5, 5.31, 33.14], [6.24, 1.29, 32.71], [3.73, 5.31, 32.75], [0.8, 8.12, 32.51], [3.1, 4.1, 32.18], [6.17, 2.1, 31.5], [3.65, 6.5, 31.69], [4.25, 8.18, 31.85]], "relaxed_positions_A": [[1.58, 0.91, 7.69], [-0.0, 1.83, 9.26], [1.58, 0.91, 10.82], [0.0, 1.83, 13.87], [1.58, 0.91, 15.43], [0.0, 1.83, 16.99], [1.58, 0.91, 20.08], [0.0, 1.83, 21.64], [1.58, 0.91, 23.2], [-1.58, 2.73, 26.28], [0.0, 1.83, 27.84], [-1.58, 2.73, 29.41], [0.0, 3.66, 7.69], [-1.58, 4.57, 9.26], [0.0, 3.66, 10.82], [-1.58, 4.57, 13.87], [0.0, 3.66, 15.43], [-1.58, 4.57, 16.99], [0.0, 3.66, 20.08], [-1.58, 4.57, 21.64], [0.0, 3.66, 23.2], [-3.15, 5.49, 26.29], [-1.58, 4.55, 27.85], [6.32, 5.42, 29.43], [-1.58, 6.4, 7.69], [-3.17, 7.31, 9.26], [-1.58, 6.4, 10.82], [-3.17, 7.31, 13.87], [-1.58, 6.4, 15.43], [-3.17, 7.31, 16.99], [-1.58, 6.4, 20.08], [-3.17, 7.31, 21.64], [-1.58, 6.4, 23.2], [-4.73, 8.2, 26.31], [-3.16, 7.28, 27.91], [4.69, 8.21, 29.39], [4.75, 0.91, 7.69], [3.17, 1.83, 9.26], [4.75, 0.91, 10.82], [3.17, 1.83, 13.87], [4.75, 0.91, 15.43], [3.17, 1.83, 16.99], [4.75, 0.91, 20.08], [3.17, 1.83, 21.64], [4.75, 0.91, 23.2], [1.59, 2.7, 26.25], [3.17, 1.83, 27.85], [1.59, 2.77, 29.38], [3.17, 3.66, 7.69], [1.58, 4.57, 9.26], [3.17, 3.66, 10.82], [1.58, 4.57, 13.87], [3.17, 3.66, 15.43], [1.58, 4.57, 16.99], [3.17, 3.66, 20.08], [1.58, 4.57, 21.64], [3.17, 3.66, 23.2], [-0.02, 5.48, 26.26], [1.59, 4.54, 27.77], [0.04, 5.43, 29.38], [1.58, 6.4, 7.69], [-0.0, 7.31, 9.26], [1.58, 6.4, 10.82], [0.0, 7.31, 13.87], [1.58, 6.4, 15.43], [0.0, 7.31, 16.99], [1.58, 6.4, 20.08], [0.0, 7.31, 21.64], [1.58, 6.4, 23.2], [-1.59, 8.2, 26.34], [0.02, 7.28, 27.86], [3.21, 0.01, 29.47], [7.92, 0.91, 7.69], [6.33, 1.83, 9.26], [7.92, 0.91, 10.82], [6.33, 1.83, 13.87], [7.92, 0.91, 15.43], [6.33, 1.83, 16.99], [7.92, 0.91, 20.08], [6.33, 1.83, 21.64], [7.92, 0.91, 23.2], [4.75, 2.72, 26.26], [6.34, 1.82, 27.84], [4.75, 2.75, 29.38], [6.34, 3.66, 7.69], [4.75, 4.57, 9.26], [6.33, 3.66, 10.82], [4.75, 4.57, 13.87], [6.33, 3.66, 15.43], [4.75, 4.57, 16.99], [6.33, 3.66, 20.08], [4.75, 4.57, 21.64], [6.33, 3.66, 23.2], [3.18, 5.47, 26.22], [4.75, 4.55, 27.81], [3.14, 5.43, 29.34], [4.75, 6.4, 7.69], [3.17, 7.31, 9.26], [4.75, 6.4, 10.82], [3.17, 7.31, 13.87], [4.75, 6.4, 15.43], [3.17, 7.31, 16.99], [4.75, 6.4, 20.08], [3.17, 7.31, 21.64], [4.75, 6.4, 23.2], [1.57, 8.21, 26.27], [3.15, 7.27, 27.81], [1.61, 8.21, 29.39], [1.85, 3.25, 52.38], [3.08, 1.77, 52.82], [5.97, 4.86, 52.77], [3.36, 3.52, 51.3], [-4.14, 7.23, 52.02], [3.78, 2.05, 51.46], [6.0, 5.99, 51.58], [0.61, 1.99, 51.34], [-2.03, 6.18, 51.14], [3.22, 1.15, 50.34], [5.36, 5.21, 50.37], [1.5, 1.19, 49.68], [-1.09, 5.42, 49.78], [-4.11, 7.99, 49.04], [-1.71, 3.92, 48.95], [1.3, 2.32, 48.26], [-1.08, 6.46, 48.22], [2.16, 3.52, 47.8], [-0.22, 7.64, 47.8], [3.58, 0.54, 47.4], [5.96, 4.66, 47.4], [3.1, 3.23, 46.62], [-4.03, 7.35, 46.62], [3.68, 1.66, 45.95], [6.06, 5.77, 45.95], [0.62, 1.81, 45.31], [-1.75, 5.92, 45.31], [2.82, 1.15, 44.42], [5.2, 5.26, 44.42], [1.33, 1.27, 44.07], [-1.04, 5.39, 44.07], [-3.93, 8.11, 43.66], [-1.55, 3.99, 43.66], [1.11, 2.23, 42.89], [-1.27, 6.34, 42.89], [2.18, 3.53, 42.21], [-0.19, 7.64, 42.21], [3.58, 0.79, 41.57], [5.95, 4.91, 41.57], [3.06, 3.03, 40.69], [-4.07, 7.15, 40.69], [3.69, 1.68, 40.33], [6.07, 5.8, 40.33], [0.4, 1.94, 39.93], [-1.97, 6.05, 39.93], [2.98, 1.01, 39.15], [5.35, 5.13, 39.15], [1.31, 1.3, 38.48], [-1.06, 5.41, 38.48], [-4.14, 7.98, 37.84], [-1.77, 3.87, 37.84], [1.31, 2.3, 36.95], [-1.07, 6.41, 36.95], [2.19, 3.5, 36.58], [-0.17, 7.6, 36.57], [3.68, 0.51, 36.06], [5.99, 4.61, 36.11], [3.17, 3.2, 35.41], [-3.93, 7.26, 35.49], [4.01, 1.75, 34.78], [6.09, 5.74, 34.64], [0.9, 1.84, 34.25], [-1.65, 5.9, 34.21], [3.01, 1.09, 33.08], [5.22, 5.1, 33.19], [1.42, 1.08, 33.04], [-1.01, 5.18, 32.98], [-3.7, 7.81, 33.02], [-1.45, 3.81, 32.67], [0.73, 1.54, 31.75], [-1.37, 6.2, 31.78], [-0.9, 7.91, 31.97], [6.6, 3.25, 52.38], [7.83, 1.77, 52.82], [1.22, 4.86, 52.77], [-1.39, 3.52, 51.3], [0.61, 7.23, 52.02], [-0.97, 2.05, 51.46], [1.25, 5.99, 51.58], [5.36, 1.99, 51.34], [2.72, 6.18, 51.14], [7.98, 1.15, 50.34], [0.61, 5.21, 50.37], [6.25, 1.19, 49.68], [3.66, 5.42, 49.78], [0.65, 7.99, 49.04], [3.04, 3.92, 48.95], [6.05, 2.32, 48.26], [3.67, 6.46, 48.22], [6.91, 3.52, 47.8], [4.53, 7.64, 47.8], [8.33, 0.54, 47.4], [1.21, 4.66, 47.4], [-1.65, 3.23, 46.62], [0.72, 7.35, 46.62], [8.44, 1.66, 45.95], [1.31, 5.77, 45.95], [5.38, 1.81, 45.31], [3.0, 5.92, 45.31], [7.57, 1.15, 44.42], [0.45, 5.26, 44.42], [6.09, 1.27, 44.07], [3.71, 5.39, 44.07], [0.82, 8.11, 43.66], [3.2, 3.99, 43.66], [5.86, 2.23, 42.89], [3.48, 6.34, 42.89], [6.93, 3.53, 42.21], [4.56, 7.64, 42.21], [8.33, 0.79, 41.57], [1.2, 4.91, 41.57], [-1.69, 3.03, 40.69], [0.68, 7.15, 40.69], [8.44, 1.68, 40.33], [1.32, 5.8, 40.33], [5.15, 1.94, 39.93], [2.78, 6.05, 39.93], [7.73, 1.01, 39.15], [0.6, 5.13, 39.15], [6.06, 1.3, 38.48], [3.69, 5.41, 38.48], [0.61, 7.98, 37.84], [2.98, 3.87, 37.84], [6.06, 2.3, 36.95], [3.68, 6.41, 36.95], [6.93, 3.51, 36.58], [4.58, 7.6, 36.58], [8.42, 0.51, 36.08], [1.27, 4.62, 36.11], [-1.58, 3.2, 35.44], [0.8, 7.3, 35.43], [-0.9, 1.72, 34.72], [1.43, 5.76, 34.68], [5.67, 1.9, 34.07], [3.13, 5.97, 34.11], [7.77, 0.88, 33.18], [0.51, 5.32, 33.19], [6.24, 1.28, 32.76], [3.73, 5.32, 32.82], [0.79, 8.12, 32.57], [3.09, 4.1, 32.29], [6.18, 2.09, 31.55], [3.64, 6.5, 31.75], [4.26, 8.17, 31.93]], "largest_force_eV_per_A": 0.021}, "notes_on_the_results": {"warnings": ["The slab of GaPO₄ carries a field, by which its levels are put 0.15 eV higher at the interface than in its middle. The values are less sure for that.", "Alone, the slab of GaPO₄ has states deep in its gap, as a face that isn't fully reconstructed does. Its bare levels, the dipole and the work may therefore be far from a real surface's.", "The interface has rearranged, moving an atom of S in WS₂ by 1.9 Å and an atom of Ga in GaPO₄ by 1.2 Å. The work includes that, and another search could end elsewhere."]}, "run_times": ["structure search with the learned potential PET-MAD and D3 (252 atoms): 678 s on 16 vCPUs (Intel Xeon).", "r²SCAN+rVV10 potentials and edges of a bulk crystal in our DFT code, 2 runs (6 to 18 atoms): 7 to 11 s each on 16 vCPUs (AMD EPYC).", "HSE06 band edges of a bulk crystal in our DFT code, 2 runs (6 to 18 atoms): 10 to 16 s each on 16 vCPUs (AMD EPYC).", "r²SCAN+rVV10 relaxation of a slab in our DFT code, 3 runs (108 to 252 atoms): 121 to 715 s each on 16 vCPUs (AMD EPYC).", "r²SCAN+rVV10 single point of a slab in our DFT code (252 atoms): 323 s on 60 vCPUs (AMD EPYC).", "r²SCAN+rVV10 single point of a slab in our DFT code, 2 runs (108 to 144 atoms): 92 to 186 s each on 16 vCPUs (AMD EPYC, Intel Xeon)."]}